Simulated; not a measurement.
{"series": "added Cl (2 for each (1×1) cell), on bare (10-10) faces of the class: nitride", "what_changes": "the material, and with it the slab's cell and thickness", "about": "These values are gathered from the members' own records, and the series may have further members that aren't given here. A pair of members is compared in the methods that have both. The methods disagree on it if two put it in opposite orders, each by more than any stated margin, and it's otherwise too close to tell if one is within that margin. Signs are counted likewise. A percentage is null where the mean size is within the margin. Agreement between methods doesn't show that they're right.", "quantities": [{"quantity": "the mean energy of 1/2 Cl₂(g) → Cl(surface), in eV", "methods_and_checks": ["r²SCAN+rVV10, on the lowest structures that a search on learned potentials and DFT's relaxations found. A mean or a change counts from the starting surface. RPBE, rev-vdW-DF2 and HSE06 are single points on the r²SCAN+rVV10 structures and lattice, and of those only rev-vdW-DF2 has dispersion. The cell keeps the untreated lattice, so a modified layer can be strained. Energies have no zero-point, thermal or spin–orbit terms, and none is a barrier. These values haven't been checked against measurements."], "members": [{"member": "bare AlN(10-10), at 13.0 per nm²", "note": "Back bonds broken in the cell: 16. Added atoms that lie beneath a neighbour: 0. Atoms other than H, N, O, S and halogens that lie over 1.2 Å from the starting places that they best match: 5 Al (up to 3.3 Å; 4 lifted by over 1.5 Å, and at most 2.4). New bonds among the surface's own atoms: 5 Al–N and 3 N–N. Formed, and still on the surface: 1 N₂ and 1 N₃.", "r²SCAN+rVV10": -1.56, "RPBE": -1.05, "rev-vdW-DF2": -1.41, "HSE06": -1.28}, {"member": "bare GaN(10-10), at 12.2 per nm²", "note": "Back bonds broken in the cell: 16. Added atoms that lie beneath a neighbour: 0. Atoms other than H, N, O, S and halogens that lie over 1.2 Å from the starting places that they best match: 5 Ga (up to 3.4 Å; 4 lifted by over 1.5 Å, and at most 2.4). New bonds among the surface's own atoms: 5 Ga–N and 3 N–N. Formed, and still on the surface: 1 N₂ and 1 N₃.", "r²SCAN+rVV10": -1.49, "RPBE": -0.99, "rev-vdW-DF2": -1.33, "HSE06": -1.22}], "agreement": {"margin": 0.03, "all methods": {"on_each_member's_sign": {"agree": 2, "disagree": 0}, "on_each_pair's_order": {"agree": 1, "disagree": 0}}, "RPBE against r²SCAN+rVV10": {"on_each_member's_sign": {"agree": 2, "disagree": 0}, "on_each_pair's_order": {"agree": 1, "disagree": 0}, "mean_difference": 0.505, "mean_absolute_difference_as_percent_of_the_mean_size": 33.1, "mean_absolute_difference_in_changes_between_members_as_percent_of_their_mean_size": 14.3}, "rev-vdW-DF2 against r²SCAN+rVV10": {"on_each_member's_sign": {"agree": 2, "disagree": 0}, "on_each_pair's_order": {"agree": 1, "disagree": 0}, "mean_difference": 0.155, "mean_absolute_difference_as_percent_of_the_mean_size": 10.2, "mean_absolute_difference_in_changes_between_members_as_percent_of_their_mean_size": 14.3}, "HSE06 against r²SCAN+rVV10": {"on_each_member's_sign": {"agree": 2, "disagree": 0}, "on_each_pair's_order": {"agree": 1, "disagree": 0}, "mean_difference": 0.275, "mean_absolute_difference_as_percent_of_the_mean_size": 18.0, "mean_absolute_difference_in_changes_between_members_as_percent_of_their_mean_size": 14.3}}}, {"quantity": "the rise of the vacuum level over the slab's inside, in eV", "methods_and_checks": ["r²SCAN+rVV10, on the lowest structures that a search on learned potentials and DFT's relaxations found. A mean or a change counts from the starting surface. RPBE, rev-vdW-DF2 and HSE06 are single points on the r²SCAN+rVV10 structures and lattice, and of those only rev-vdW-DF2 has dispersion. The cell keeps the untreated lattice, so a modified layer can be strained. Energies have no zero-point, thermal or spin–orbit terms, and none is a barrier. These values haven't been checked against measurements. A rebuilt layer's shift of levels depends on the structure that its search ended in, which all the methods share. In 76 such layers a second search moved it by a mean 22% (0.24 eV) in r²SCAN+rVV10, and by up to 2 eV, with a change of sign. It moved 78 plain overlayers' shifts by a mean 4%, and seven of those by 0.05 to 0.5 eV."], "members": [{"member": "bare AlN(10-10), at 13.0 per nm²", "r²SCAN+rVV10": 2.08, "RPBE": 2.03, "rev-vdW-DF2": 1.9, "HSE06": 2.25}, {"member": "bare GaN(10-10), at 12.2 per nm²", "r²SCAN+rVV10": 1.78, "RPBE": 1.78, "rev-vdW-DF2": 1.61, "HSE06": 1.98}], "agreement": {"margin": 0.03, "all methods": {"on_each_member's_sign": {"agree": 2, "disagree": 0}, "on_each_pair's_order": {"agree": 1, "disagree": 0}}, "RPBE against r²SCAN+rVV10": {"on_each_member's_sign": {"agree": 2, "disagree": 0}, "on_each_pair's_order": {"agree": 1, "disagree": 0}, "mean_difference": -0.025, "mean_absolute_difference_as_percent_of_the_mean_size": 1.3, "mean_absolute_difference_in_changes_between_members_as_percent_of_their_mean_size": 16.7}, "rev-vdW-DF2 against r²SCAN+rVV10": {"on_each_member's_sign": {"agree": 2, "disagree": 0}, "on_each_pair's_order": {"agree": 1, "disagree": 0}, "mean_difference": -0.175, "mean_absolute_difference_as_percent_of_the_mean_size": 9.1, "mean_absolute_difference_in_changes_between_members_as_percent_of_their_mean_size": 3.3}, "HSE06 against r²SCAN+rVV10": {"on_each_member's_sign": {"agree": 2, "disagree": 0}, "on_each_pair's_order": {"agree": 1, "disagree": 0}, "mean_difference": 0.185, "mean_absolute_difference_as_percent_of_the_mean_size": 9.6, "mean_absolute_difference_in_changes_between_members_as_percent_of_their_mean_size": 10.0}}}]}